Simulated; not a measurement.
{"material": "Pmn2₁ AgCu₂PS₄(010) on Pc Ag₂ZnSiS₄(010)", "family": "junctions of semiconductors and insulators", "design": {"substrate": "Ag2ZnSiS4", "film": "AgCu2PS4", "fit": 1}, "method": "One abrupt interface between two stoichiometric slabs in vacuum, at 0 K, with the film strained to the substrate. Indices are on the axes of each space group's standard setting. Each crystal was relaxed beforehand in r²SCAN+rVV10 in VASP. The learned potential PET-MAD ranked its faces and endings, and with D3 chose the arrangement, and but for magnetic metals and some other magnets set the film's thinning and inner displacements and each slab's far face, which DFT holds as they are. r²SCAN+rVV10 in our DFT code (PAW, 480 eV, dipole correction) relaxed up to 6 Å on each side of the interface, and the same atoms of each slab alone, for up to three pairs of endings. The values are those of the pair with the highest work of separation less the cost of its two cuts, which is the potential's less what the bare slabs gain in DFT. Band edges are those of the unstrained bulk crystals in HSE06, plus any spin–orbit shift from r²SCAN in VASP, lined up by the atoms' potentials in each slab's middle, and followed to the interface along any field there.", "check_against_measurements": {"summary": "The valence offsets were compared with published measurements on 103 pairs, whatever face was measured, and the conduction offsets on 40, many of them derived from measured gaps. They were 0.91 and 0.93 eV off (root mean square). Half of the valence offsets were within 0.38 eV, but 19 missed by over 1 eV, and the worst by 3.9 eV. Sorted afterwards, those with a face that is said to be made neutral by a partly filled plane, or with a warning of a field, did no better than predicting no change, and those with a gap of over 6 eV were about 1.2 eV off. The work and the dipole are unchecked. About a fifth of the library was added after this comparison: most of its magnets, ordered alloys and semimetals, every crystal of over 24 atoms, and those with Pr, Nd or a noble gas.", "properties": {"valence offset": {"bar": "missed, with a mean error in a change of 0.92 eV, against a bar of 0.35 and 1.76 for predicting no change", "least_change_taken_as_resolved": "0.95 eV"}, "conduction offset": {"bar": "missed, with a mean error in a change of 0.70 eV, against a bar of 0.35 and 1.42 for predicting no change", "least_change_taken_as_resolved": "0.95 eV"}}}, "warnings": ["Nothing tests how far the two crystals would react in time, or whether this interface could be grown. Other faces, endings or oxygen contents can give very different values."], "substrate": {"formula": "Ag2ZnSiS4", "space_group": "Pc", "lattice_lengths_A": [6.402, 6.529, 10.095], "face": "(010)", "cells_in_the_ending": 1, "outer_planes_before_relaxing": "AgZnS₂, SiS at 1.0 Å, AgS at 1.3 Å", "on_the_relaxed_bare_face": "each element's outermost atom lies at a depth of 0.0 Å for S, 0.9 Å for Ag, 1.1 Å for Zn and 1.1 Å for Si", "hse06_gap_eV": 2.98, "r2scan_rvv10_gap_without_spin_orbit_coupling_eV": 2.24, "spin_orbit_coupling_included": true, "bare_ionisation_energy_eV": 6.68, "bare_electron_affinity_eV": 3.7}, "film": {"formula": "AgCu2PS4", "space_group": "Pmn2_1", "lattice_lengths_A": [7.581, 6.244, 6.148], "face": "(010)", "cells_in_the_ending": 1, "outer_planes_before_relaxing": "Cu₂S₂, PS at 0.8 Å, AgS at 1.2 Å, AgS at 3.0 Å", "on_the_relaxed_bare_face": "each element's outermost atom lies at a depth of 0.0 Å for S, 0.6 Å for Cu, 0.8 Å for P and 1.1 Å for Ag", "note": "The lattice lengths are the unstrained crystal's, and the bare levels the strained film's.", "hse06_gap_eV": 2.49, "r2scan_rvv10_gap_without_spin_orbit_coupling_eV": 1.58, "spin_orbit_coupling_included": true, "bare_ionisation_energy_eV": 5.92, "bare_electron_affinity_eV": 3.43}, "fit": "1 cell of AgCu₂PS₄(010) on 1 of Ag₂ZnSiS₄(010), with [001] along [100], in 50.3 Å² and 96 atoms; the film is strained by +4.4% and +3.4% in the plane and −3.5% along its normal", "values": {"valence_offset_eV": 0.49, "conduction_offset_eV": 0.0, "work_of_separation_J_per_m2": 0.74, "shortest_distance_across_A": 2.29, "interface_dipole_eV": -0.28, "alignment": "between types I and II, as the two conduction edges are nearly level"}, "standard_errors": {}, "definitions": {"valence_offset_eV": "The film's valence edge less the substrate's.", "conduction_offset_eV": "The film's conduction edge less the substrate's.", "work_of_separation_J_per_m2": "The energy to part the interface into two relaxed slabs, with the film still strained.", "shortest_distance_across_A": "The shortest distance between an atom of the substrate and one of the film.", "interface_dipole_eV": "How far joining raises the film's levels against the substrate's, from where a common vacuum level puts them."}, "search": ["the learned potential PET-MAD, with D3's dispersion, relaxed 32 placings, and has a work of separation of 0.73 J/m² for this one", "Ag₂ZnSiS₄ ends, before relaxing and in one cell of its face, in AgZnS₂, SiS at 1.0 Å, AgS at 1.3 Å", "AgCu₂PS₄ ends, before relaxing and in one cell of its face, in Cu₂S₂, PS at 0.8 Å, AgS at 1.2 Å, AgS at 3.0 Å"], "other_endings": [], "bonding": "shortest distance across 2.29 Å (Cu–S, the film's atom first); contacts within 1.17 times their covalent radii and 0.7 Å of both atoms' shortest: Cu–S 4.0 per nm² at 2.29–2.33 Å, S–Zn 2.0 per nm² at 2.40 Å, S–Ag 2.0 per nm² at 2.59 Å", "structure": {"cell_A": [[6.402, 0.0, 0.0], [-0.065, 7.858, 0.0], [0.0, 0.0, 50.4]], "symbols": "S Ag S Zn S Si Ag S S Ag Si S Zn S Ag S S Ag S Zn S Si Ag S S Ag Si S Zn S Ag S S Ag S Zn S Si Ag S S Ag Si S Zn S Ag S S S Cu Cu S P Ag S S Ag P S Cu Cu S S S S Cu Cu S P Ag S S Ag P S Cu Cu S S S S Cu Cu S P Ag S S Ag P S Cu Cu S S", "substrate_atoms": 48, "positions_from_the_learned_potential_A": [[3.69, 6.22, 7.33], [5.93, 5.83, 8.21], [4.04, 1.84, 7.65], [6.16, 1.88, 8.39], [1.08, 0.06, 8.25], [3.24, 0.03, 8.47], [3.35, 4.12, 8.68], [0.75, 3.83, 9.03], [3.79, 7.84, 10.55], [-0.06, 7.83, 10.61], [0.01, 3.99, 11.03], [4.28, 4.07, 11.1], [3.19, 5.99, 11.81], [0.85, 5.76, 11.86], [3.09, 1.98, 11.86], [0.6, 2.17, 12.0], [3.78, 6.13, 14.08], [6.26, 5.9, 14.21], [4.05, 1.79, 14.23], [6.38, 2.03, 14.25], [1.09, 0.14, 15.0], [3.22, 0.04, 15.1], [3.17, 3.93, 15.31], [0.65, 3.87, 15.48], [3.82, 7.8, 17.13], [-0.06, 7.86, 17.3], [-0.02, 3.97, 17.5], [4.26, 4.07, 17.6], [3.14, 5.96, 18.36], [0.82, 5.72, 18.37], [3.09, 1.98, 18.39], [0.61, 2.2, 18.53], [3.75, 6.09, 20.61], [6.23, 5.97, 20.74], [4.1, 1.76, 20.76], [0.02, 2.06, 20.79], [1.11, 0.16, 21.51], [3.23, 0.01, 21.62], [3.17, 3.85, 21.85], [0.65, 3.93, 21.98], [3.82, 7.77, 23.65], [-0.05, 7.7, 23.79], [0.01, 3.89, 24.02], [4.29, 4.04, 24.14], [3.18, 5.92, 24.87], [0.85, 5.63, 24.98], [3.06, 1.98, 24.85], [0.59, 2.1, 24.96], [0.91, 2.13, 43.07], [0.9, 5.54, 43.07], [3.06, 2.05, 42.42], [3.06, 5.63, 42.42], [4.4, 3.84, 42.66], [0.1, 3.84, 42.25], [6.33, 7.74, 41.94], [3.76, 7.78, 41.98], [0.54, 3.85, 40.19], [3.13, 3.84, 40.24], [3.24, 7.77, 39.96], [1.16, 7.78, 39.66], [0.05, 1.86, 39.19], [0.0, 5.84, 39.2], [4.13, 1.63, 39.11], [4.09, 6.06, 39.11], [0.92, 2.14, 37.06], [0.9, 5.56, 37.07], [3.24, 1.91, 36.97], [3.22, 5.78, 36.97], [4.42, 3.85, 36.45], [0.1, 3.85, 36.19], [-0.05, 7.77, 35.95], [3.79, 7.78, 35.95], [0.63, 3.85, 34.19], [3.19, 3.84, 34.19], [3.27, 7.78, 33.95], [1.19, 7.78, 33.69], [0.05, 1.86, 33.16], [0.0, 5.84, 33.17], [4.14, 1.63, 33.08], [4.09, 6.07, 33.08], [0.91, 2.15, 31.02], [0.88, 5.56, 31.04], [3.23, 1.91, 30.96], [3.19, 5.74, 30.97], [4.39, 3.84, 30.44], [0.07, 3.86, 30.16], [6.27, 7.77, 29.95], [3.72, 7.75, 29.99], [0.56, 3.89, 28.13], [3.1, 3.87, 28.21], [3.2, 7.83, 27.98], [1.14, 7.82, 27.7], [0.02, 1.89, 27.17], [-0.02, 5.89, 27.14], [4.13, 1.66, 27.18], [4.06, 6.11, 27.08]], "relaxed_positions_A": [[3.69, 6.22, 7.33], [5.93, 5.83, 8.21], [4.04, 1.84, 7.65], [6.16, 1.88, 8.39], [1.08, 0.06, 8.25], [3.24, 0.03, 8.47], [3.35, 4.12, 8.68], [0.75, 3.83, 9.03], [3.79, 7.84, 10.55], [-0.06, 7.83, 10.61], [0.01, 3.99, 11.03], [4.28, 4.07, 11.1], [3.19, 5.99, 11.81], [0.85, 5.76, 11.86], [3.09, 1.98, 11.86], [0.6, 2.17, 12.0], [3.78, 6.13, 14.08], [6.26, 5.9, 14.21], [4.05, 1.79, 14.23], [6.38, 2.03, 14.25], [1.09, 0.14, 15.0], [3.22, 0.04, 15.1], [3.17, 3.93, 15.31], [0.65, 3.87, 15.48], [3.82, 7.8, 17.13], [-0.06, 7.86, 17.3], [-0.02, 3.97, 17.5], [4.26, 4.07, 17.6], [3.14, 5.96, 18.36], [0.82, 5.72, 18.37], [3.09, 1.98, 18.39], [0.61, 2.2, 18.53], [3.77, 6.1, 20.61], [6.24, 5.96, 20.73], [4.08, 1.77, 20.76], [0.01, 2.06, 20.79], [1.11, 0.15, 21.52], [3.23, 0.02, 21.62], [3.17, 3.88, 21.83], [0.65, 3.92, 21.99], [3.83, 7.76, 23.65], [-0.05, 7.72, 23.8], [0.01, 3.89, 24.02], [4.27, 4.03, 24.13], [3.16, 5.92, 24.85], [0.83, 5.64, 24.98], [3.05, 1.97, 24.84], [0.58, 2.1, 24.97], [0.89, 2.13, 43.09], [0.88, 5.54, 43.1], [3.04, 2.05, 42.45], [3.04, 5.63, 42.45], [4.38, 3.84, 42.68], [0.08, 3.84, 42.27], [6.31, 7.74, 41.97], [3.74, 7.78, 42.01], [0.52, 3.85, 40.21], [3.11, 3.84, 40.27], [3.22, 7.77, 39.99], [1.14, 7.78, 39.69], [0.03, 1.86, 39.21], [-0.02, 5.84, 39.23], [4.11, 1.63, 39.13], [4.07, 6.06, 39.14], [0.9, 2.14, 37.08], [0.88, 5.56, 37.09], [3.22, 1.91, 37.0], [3.2, 5.78, 37.0], [4.4, 3.85, 36.47], [0.08, 3.85, 36.22], [-0.07, 7.77, 35.98], [3.77, 7.78, 35.98], [0.61, 3.85, 34.21], [3.17, 3.84, 34.21], [3.25, 7.78, 33.97], [1.17, 7.78, 33.71], [0.03, 1.86, 33.19], [-0.02, 5.84, 33.2], [4.12, 1.63, 33.1], [4.07, 6.07, 33.1], [0.9, 2.15, 31.04], [0.87, 5.57, 31.06], [3.21, 1.91, 30.97], [3.18, 5.73, 30.98], [4.39, 3.84, 30.43], [0.07, 3.86, 30.17], [6.28, 7.77, 29.98], [3.74, 7.75, 29.99], [0.57, 3.9, 28.15], [3.11, 3.89, 28.17], [3.21, 7.83, 27.99], [1.14, 7.83, 27.72], [0.02, 1.9, 27.18], [-0.02, 5.9, 27.14], [4.13, 1.66, 27.18], [4.06, 6.11, 27.07]], "largest_force_eV_per_A": 0.019}, "notes_on_the_results": {"warnings": ["In the slab of AgCu₂PS₄, the elements' potentials have shifted from the bulk's by amounts that differ by 0.25 eV, and their mean places its edges."]}, "run_times": ["structure search with the learned potential PET-MAD and D3 (96 atoms): 209 s on 16 vCPUs (AMD EPYC).", "r²SCAN+rVV10 potentials and edges of a bulk crystal in our DFT code, 2 runs (16 atoms): 9 to 14 s each on 16 vCPUs (AMD EPYC).", "HSE06 band edges of a bulk crystal in our DFT code, 2 runs (16 atoms): 9 to 15 s each on 16 vCPUs (AMD EPYC).", "r²SCAN+rVV10 relaxation of a slab in our DFT code, 3 runs (48 to 96 atoms): 48 to 172 s each on 16 vCPUs (AMD EPYC, Intel Xeon).", "r²SCAN+rVV10 single point of a slab in our DFT code, 3 runs (48 to 96 atoms): 24 to 241 s each on 16 vCPUs (AMD EPYC, Intel Xeon)."]}